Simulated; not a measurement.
{"series": "Adsorption of compounds of Ru on W(110), with half a layer of O in threefold hollows (2×1)", "what_changes": "the ligands", "about": "These values are gathered from the members' own records, and the series may have further members that aren't given here. A pair of members is compared in the methods that have both. The methods disagree on it if two put it in opposite orders, each by more than any stated margin, and it's otherwise too close to tell if one is within that margin. Signs are counted likewise. A percentage is null where the mean size is within the margin. Agreement between methods doesn't show that they're right.", "quantities": [{"quantity": "adsorption energy, in eV", "methods_and_checks": ["Plane-wave PAW DFT, with one adsorbate in a periodic slab's cell. A learned potential proposed the poses, r²SCAN+rVV10 relaxed the best, and the other functionals took its lowest structure, which they relaxed again on metals and left as it was elsewhere, so another form may be lower in them. Each value is for the lowest structure found in which the adsorbate stays whole, counted from the clean slab and the free adsorbate, and is negative for binding. A member that reacted in every start, or in effect in its lowest structure, is missing. Reactions weren't searched for and no barrier was calculated, so a member with no remark on a lower product may be only metastable too. Members can also differ in their cell, as each one's coverage shows, and unlike surfaces in their slab's thickness and in how fully they're ended."], "members": [{"member": "RuO4", "note": "0.9 per nm²; O bonded to the surface's W at 2.06 Å, with 3 Ru–O bonds much stretched, with 2 W–O bonds of the slab opened; the search also met a lower product of a reaction, at -10.00 eV in r²SCAN+rVV10; its class is unchecked against measurements; its own record has a doubt", "r²SCAN+rVV10": -7.4, "rev-vdW-DF2": -6.5}, {"member": "RuCp2", "note": "0.9 per nm²; no bond to the surface; its class is unchecked against measurements", "r²SCAN+rVV10": -0.76, "rev-vdW-DF2": -0.6, "vdW-DF2": -0.55}, {"member": "Ru(chd)(CO)3", "note": "0.9 per nm²; C bonded to the surface's W at 2.10 Å, with 2 W–O bonds of the slab opened; its class is unchecked against measurements", "r²SCAN+rVV10": -2.66, "rev-vdW-DF2": -2.2, "vdW-DF2": -0.38}, {"member": "RuCpEt(CO)2", "note": "0.9 per nm²; C bonded to the surface's W at 2.26 Å; its class is unchecked against measurements", "r²SCAN+rVV10": -1.55, "rev-vdW-DF2": -1.19, "vdW-DF2": -0.01}, {"member": "Ru(dmbd)(CO)3", "note": "0.9 per nm²; C bonded to the surface's W at 2.19 Å; the search also met a lower product of a reaction, at -2.00 eV in r²SCAN+rVV10; its class is unchecked against measurements", "r²SCAN+rVV10": -1.82, "rev-vdW-DF2": -1.43, "vdW-DF2": 0.15}, {"member": "Ru(C6H6)(chd)", "note": "0.9 per nm²; Ru bonded to the surface's W at 2.74 Å, with 4 Ru–C bonds much stretched; the search also met a lower product of a reaction, at -2.47 eV in r²SCAN+rVV10; its class is unchecked against measurements; its own record has a doubt", "r²SCAN+rVV10": -0.98, "rev-vdW-DF2": -0.61}, {"member": "Ru(EtCp)2", "note": "0.9 per nm²; no bond to the surface; its class is unchecked against measurements", "r²SCAN+rVV10": -1.05, "rev-vdW-DF2": -0.84, "vdW-DF2": -0.77}, {"member": "Ru(EtCp)(dmpd)", "note": "0.9 per nm²; H partly bonded to the surface's W at 2.32 Å; its class is unchecked against measurements", "r²SCAN+rVV10": -1.19, "rev-vdW-DF2": -1.0, "vdW-DF2": -0.89}, {"member": "Ru(acac)3", "note": "0.6 per nm²; O bonded to the surface's W at 2.14 Å, with 1 Ru–O bond much stretched; its class is unchecked against measurements; its own record has a doubt", "r²SCAN+rVV10": -2.39, "rev-vdW-DF2": -1.92, "vdW-DF2": -1.32}], "agreement": {"margin": 0.05, "all methods": {"on_each_member's_sign": {"agree": 7, "disagree": 1, "too_close_to_tell": 1}, "on_each_pair's_order": {"agree": 24, "disagree": 11, "too_close_to_tell": 1}}, "rev-vdW-DF2 against r²SCAN+rVV10": {"on_each_member's_sign": {"agree": 9, "disagree": 0}, "on_each_pair's_order": {"agree": 35, "disagree": 0, "too_close_to_tell": 1}, "mean_difference": 0.39, "mean_absolute_difference_as_percent_of_the_mean_size": 17.7, "mean_absolute_difference_in_changes_between_members_as_percent_of_their_mean_size": 12.4}, "vdW-DF2 against r²SCAN+rVV10": {"on_each_member's_sign": {"agree": 5, "disagree": 1, "too_close_to_tell": 1}, "on_each_pair's_order": {"agree": 10, "disagree": 11}, "mean_difference": 1.09, "mean_absolute_difference_as_percent_of_the_mean_size": 67.0, "mean_absolute_difference_in_changes_between_members_as_percent_of_their_mean_size": 120.2}}}]}